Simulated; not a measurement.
{"series": "Wet etching by OH⁻, with 3 further water molecules: Si–H, with OH or GeH₃ on the centre", "what_changes": "the number of GeH₃ groups on the centre", "about": "These values are gathered from the members' own records, and the series may have further members that aren't given here. A pair of members is compared in the methods that have both. The methods disagree on it if two put it in opposite orders, each by more than any stated margin, and it's otherwise too close to tell if one is within that margin. Signs are counted likewise. A percentage is null where the mean size is within the margin. Agreement between methods doesn't show that they're right.", "quantities": [{"quantity": "the free-energy barrier at 25 °C, in kJ/mol, as the largest rise from the separate reactants, their complex or an intermediate", "methods_and_checks": ["Each cluster is a free molecule, whose name gives the bond that breaks after a dash, or as atoms 1 and 2 of its SMILES, and one step's rate isn't a film's etch rate. The functionals' values are def2-TZVPD single points by PySCF 2.15.1, in SMD water unless another continuum is named, on B3LYP-D4's structures, which a learned potential proposed, and with B3LYP-D4's vibrations. Any CCSD(T) is Psi4 1.11's DLPNO, with MP2's correction to the basis limit and ωB97M-V's solvation. The separate reactants are the cluster alone, and the etchant with its waters, each at 1 mol/L but for water, which is pure. Every method's barrier is along the path whose top is the lowest found by ωB97M-V, though it may start from a minimum beside that path, and every method's highest free energy is on that same path, which needn't be the lowest by the other methods. These calculations missed their check against measurements. ωB97M-V's barriers are 13 kJ/mol (17%) off on average for molecules in water, and order 49 of 53 clearly different pairs rightly, but its differences are about as far off as the measured ones are large. Against films' etch rates it's 27 kJ/mol (30%) off for Si, Ge and their compounds, and 44 (54%) too low for metals' oxides. It orders only 24 of 35 clear pairs of films rightly, and wrongly makes nitride faster than silica in dilute HF, and Ge slower than Si in H₂O₂.", "Water's own path also runs in such a bath, so a barrier above water's doesn't mean that this etchant slows the step."], "members": [{"member": "Si(OH)₃–H", "note": "Associative.", "ωB97M-V": 49.8, "PBE0-D3(BJ)": 51.2, "r²SCAN-D4": 51.0, "LC-ωPBE-D3(BJ)": 52.0, "CCSD(T)": 56.6, "ωB97M-V in C-PCM": 46.4}, {"member": "Si(GeH₃)(OH)₂–H", "note": "Associative.", "ωB97M-V": 47.6, "PBE0-D3(BJ)": 53.6, "r²SCAN-D4": 50.2, "LC-ωPBE-D3(BJ)": 49.6, "CCSD(T)": 55.0, "ωB97M-V in C-PCM": 42.0}, {"member": "Si(GeH₃)₂(OH)–H", "note": "Associative.", "ωB97M-V": 57.9, "PBE0-D3(BJ)": 62.9, "r²SCAN-D4": 58.6, "LC-ωPBE-D3(BJ)": 62.5, "ωB97M-V in C-PCM": 52.5}, {"member": "Si(GeH₃)₃–H", "note": "Associative.", "ωB97M-V": 78.4, "PBE0-D3(BJ)": 78.2, "r²SCAN-D4": 75.0, "LC-ωPBE-D3(BJ)": 87.1, "ωB97M-V in C-PCM": 74.6}], "agreement": {"margin": 4.0, "all methods": {"on_each_member's_sign": {"agree": 4, "disagree": 0}, "on_each_pair's_order": {"agree": 5, "disagree": 0, "too_close_to_tell": 1}}, "PBE0-D3(BJ) against ωB97M-V": {"on_each_member's_sign": {"agree": 4, "disagree": 0}, "on_each_pair's_order": {"agree": 5, "disagree": 0, "too_close_to_tell": 1}, "mean_difference": 3.05, "mean_absolute_difference_as_percent_of_the_mean_size": 5.4, "mean_absolute_difference_in_changes_between_members_as_percent_of_their_mean_size": 22.1}, "r²SCAN-D4 against ωB97M-V": {"on_each_member's_sign": {"agree": 4, "disagree": 0}, "on_each_pair's_order": {"agree": 5, "disagree": 0, "too_close_to_tell": 1}, "mean_difference": 0.275, "mean_absolute_difference_as_percent_of_the_mean_size": 3.4, "mean_absolute_difference_in_changes_between_members_as_percent_of_their_mean_size": 18.4}, "LC-ωPBE-D3(BJ) against ωB97M-V": {"on_each_member's_sign": {"agree": 4, "disagree": 0}, "on_each_pair's_order": {"agree": 5, "disagree": 0, "too_close_to_tell": 1}, "mean_difference": 4.37, "mean_absolute_difference_as_percent_of_the_mean_size": 7.5, "mean_absolute_difference_in_changes_between_members_as_percent_of_their_mean_size": 22.4}, "ωB97M-V in C-PCM against ωB97M-V": {"on_each_member's_sign": {"agree": 4, "disagree": 0}, "on_each_pair's_order": {"agree": 5, "disagree": 0, "too_close_to_tell": 1}, "mean_difference": -4.55, "mean_absolute_difference_as_percent_of_the_mean_size": 7.8, "mean_absolute_difference_in_changes_between_members_as_percent_of_their_mean_size": 8.2}, "CCSD(T) against ωB97M-V": {"on_each_member's_sign": {"agree": 2, "disagree": 0}, "on_each_pair's_order": {"agree": 0, "disagree": 0, "too_close_to_tell": 1}, "mean_difference": 7.1, "mean_absolute_difference_as_percent_of_the_mean_size": 14.6, "mean_absolute_difference_in_changes_between_members_as_percent_of_their_mean_size": null}}}, {"quantity": "the path's highest free energy above the separate reactants at 25 °C, in kJ/mol", "methods_and_checks": ["Each cluster is a free molecule, whose name gives the bond that breaks after a dash, or as atoms 1 and 2 of its SMILES, and one step's rate isn't a film's etch rate. The functionals' values are def2-TZVPD single points by PySCF 2.15.1, in SMD water unless another continuum is named, on B3LYP-D4's structures, which a learned potential proposed, and with B3LYP-D4's vibrations. Any CCSD(T) is Psi4 1.11's DLPNO, with MP2's correction to the basis limit and ωB97M-V's solvation. The separate reactants are the cluster alone, and the etchant with its waters, each at 1 mol/L but for water, which is pure. Every method's barrier is along the path whose top is the lowest found by ωB97M-V, though it may start from a minimum beside that path, and every method's highest free energy is on that same path, which needn't be the lowest by the other methods. These calculations missed their check against measurements. ωB97M-V's barriers are 13 kJ/mol (17%) off on average for molecules in water, and order 49 of 53 clearly different pairs rightly, but its differences are about as far off as the measured ones are large. Against films' etch rates it's 27 kJ/mol (30%) off for Si, Ge and their compounds, and 44 (54%) too low for metals' oxides. It orders only 24 of 35 clear pairs of films rightly, and wrongly makes nitride faster than silica in dilute HF, and Ge slower than Si in H₂O₂.", "Water's own path also runs in such a bath, so a barrier above water's doesn't mean that this etchant slows the step."], "members": [{"member": "Si(OH)₃–H", "ωB97M-V": 41.3, "PBE0-D3(BJ)": 42.2, "r²SCAN-D4": 36.3, "LC-ωPBE-D3(BJ)": 50.9, "CCSD(T)": 49.2, "ωB97M-V in C-PCM": 34.4}, {"member": "Si(GeH₃)(OH)₂–H", "ωB97M-V": 36.9, "PBE0-D3(BJ)": 40.4, "r²SCAN-D4": 32.2, "LC-ωPBE-D3(BJ)": 45.7, "CCSD(T)": 44.4, "ωB97M-V in C-PCM": 26.9}, {"member": "Si(GeH₃)₂(OH)–H", "ωB97M-V": 43.1, "PBE0-D3(BJ)": 46.4, "r²SCAN-D4": 39.7, "LC-ωPBE-D3(BJ)": 51.6, "ωB97M-V in C-PCM": 35.3}, {"member": "Si(GeH₃)₃–H", "ωB97M-V": 78.4, "PBE0-D3(BJ)": 78.2, "r²SCAN-D4": 75.0, "LC-ωPBE-D3(BJ)": 87.1, "ωB97M-V in C-PCM": 74.6}], "agreement": {"margin": 4.0, "all methods": {"on_each_member's_sign": {"agree": 4, "disagree": 0}, "on_each_pair's_order": {"agree": 4, "disagree": 0, "too_close_to_tell": 2}}, "PBE0-D3(BJ) against ωB97M-V": {"on_each_member's_sign": {"agree": 4, "disagree": 0}, "on_each_pair's_order": {"agree": 4, "disagree": 0, "too_close_to_tell": 2}, "mean_difference": 1.88, "mean_absolute_difference_as_percent_of_the_mean_size": 4.0, "mean_absolute_difference_in_changes_between_members_as_percent_of_their_mean_size": 10.7}, "r²SCAN-D4 against ωB97M-V": {"on_each_member's_sign": {"agree": 4, "disagree": 0}, "on_each_pair's_order": {"agree": 5, "disagree": 0, "too_close_to_tell": 1}, "mean_difference": -4.12, "mean_absolute_difference_as_percent_of_the_mean_size": 8.3, "mean_absolute_difference_in_changes_between_members_as_percent_of_their_mean_size": 4.8}, "LC-ωPBE-D3(BJ) against ωB97M-V": {"on_each_member's_sign": {"agree": 4, "disagree": 0}, "on_each_pair's_order": {"agree": 5, "disagree": 0, "too_close_to_tell": 1}, "mean_difference": 8.9, "mean_absolute_difference_as_percent_of_the_mean_size": 17.8, "mean_absolute_difference_in_changes_between_members_as_percent_of_their_mean_size": 2.7}, "ωB97M-V in C-PCM against ωB97M-V": {"on_each_member's_sign": {"agree": 4, "disagree": 0}, "on_each_pair's_order": {"agree": 5, "disagree": 0, "too_close_to_tell": 1}, "mean_difference": -7.13, "mean_absolute_difference_as_percent_of_the_mean_size": 14.3, "mean_absolute_difference_in_changes_between_members_as_percent_of_their_mean_size": 15.4}, "CCSD(T) against ωB97M-V": {"on_each_member's_sign": {"agree": 2, "disagree": 0}, "on_each_pair's_order": {"agree": 1, "disagree": 0}, "mean_difference": 7.7, "mean_absolute_difference_as_percent_of_the_mean_size": 19.7, "mean_absolute_difference_in_changes_between_members_as_percent_of_their_mean_size": 9.1}}}]}